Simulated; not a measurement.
{"material": "R-3m NaN₃(01-12) on I-42m Zr₃GeO₈(001)", "family": "junctions of semiconductors and insulators", "design": {"substrate": "Zr3GeO8", "film": "NaN3", "fit": 1}, "method": "One abrupt interface between two stoichiometric slabs in vacuum, at 0 K, with the film strained to the substrate. Indices are on the axes of each space group's standard setting. Each crystal was relaxed beforehand in r²SCAN+rVV10 in VASP. The learned potential PET-MAD ranked its faces and endings, and with D3 chose the arrangement, and but for magnetic metals and some other magnets set the film's thinning and inner displacements and each slab's far face, which DFT holds as they are. r²SCAN+rVV10 in our DFT code (PAW, 480 eV, dipole correction) relaxed up to 6 Å on each side of the interface, and the same atoms of each slab alone, for up to three pairs of endings. The values are those of the pair with the highest work of separation less the cost of its two cuts, which is the potential's less what the bare slabs gain in DFT. Band edges are those of the unstrained bulk crystals in HSE06, plus any spin–orbit shift from r²SCAN in VASP, lined up by the atoms' potentials in each slab's middle, and followed to the interface along any field there.", "check_against_measurements": {"summary": "The valence offsets were compared with published measurements on 103 pairs, whatever face was measured, and the conduction offsets on 40, many of them derived from measured gaps. They were 0.91 and 0.93 eV off (root mean square). Half of the valence offsets were within 0.38 eV, but 19 missed by over 1 eV, and the worst by 3.9 eV. Sorted afterwards, those with a face that is said to be made neutral by a partly filled plane, or with a warning of a field, did no better than predicting no change, and those with a gap of over 6 eV were about 1.2 eV off. The work and the dipole are unchecked. About a fifth of the library was added after this comparison: most of its magnets, ordered alloys and semimetals, every crystal of over 24 atoms, and those with Pr, Nd or a noble gas.", "properties": {"valence offset": {"bar": "missed, with a mean error in a change of 0.92 eV, against a bar of 0.35 and 1.76 for predicting no change", "least_change_taken_as_resolved": "0.95 eV"}, "conduction offset": {"bar": "missed, with a mean error in a change of 0.70 eV, against a bar of 0.35 and 1.42 for predicting no change", "least_change_taken_as_resolved": "0.95 eV"}}}, "known_limit": "Our DFT code often warns that a k-mesh, which is shifted off Γ, lacks the crystal's symmetry. For 107 bulk crystals with that warning, the HSE06 gaps were within 0.1 eV of VASP's. Its effect on the slabs is untested.", "warnings": ["Nothing tests how far the two crystals would react in time, or whether this interface could be grown. Other faces, endings or oxygen contents can give very different values."], "caution": "Some of these results are doubtful; see the notes after them.", "substrate": {"formula": "Zr3GeO8", "space_group": "I-42m", "lattice_lengths_A": [5.009, 5.009, 10.454], "face": "(001)", "cells_in_the_ending": 1, "outer_planes_before_relaxing": "O₂, Zr₂ at 1.0 Å, O₂ at 1.9 Å, O₂ at 2.6 Å", "on_the_relaxed_bare_face": "each element's outermost atom lies at a depth of 0.0 Å for O, 0.9 Å for Zr and 3.6 Å for Ge", "hse06_gap_eV": 5.72, "r2scan_rvv10_gap_without_spin_orbit_coupling_eV": 4.58, "spin_orbit_coupling_included": true, "bare_ionisation_energy_eV": 8.79, "bare_electron_affinity_eV": 3.07}, "film": {"formula": "NaN3", "space_group": "R-3m", "lattice_lengths_A": [3.551, 3.551, 15.253], "face": "(01-12)", "cells_in_the_ending": 1, "outer_planes_before_relaxing": "N, NaN at 0.4 Å, N at 0.9 Å, N at 2.9 Å", "on_the_relaxed_bare_face": "each element's outermost atom lies at a depth of 0.0 Å for N and 0.5 Å for Na", "note": "The lattice lengths are the unstrained crystal's, and the bare levels the strained film's.", "hse06_gap_eV": 5.24, "r2scan_rvv10_gap_without_spin_orbit_coupling_eV": 4.34, "spin_orbit_coupling_included": false, "bare_ionisation_energy_eV": 6.11, "bare_electron_affinity_eV": 0.87}, "fit": "4 cells of NaN₃(01-12) on 3 of Zr₃GeO₈(001), with [2-1-10] along [110], in 75.3 Å² and 256 atoms; the film is strained by −0.3% and −3.1% in the plane and +3.9% along its normal", "values": {"valence_offset_eV": 1.04, "conduction_offset_eV": 0.56, "work_of_separation_J_per_m2": 0.69, "shortest_distance_across_A": 2.25, "interface_dipole_eV": -1.64, "alignment": "staggered (type II), with the lower conduction edge in Zr₃GeO₈ and the higher valence edge in NaN₃"}, "standard_errors": {}, "definitions": {"valence_offset_eV": "The film's valence edge less the substrate's.", "conduction_offset_eV": "The film's conduction edge less the substrate's.", "work_of_separation_J_per_m2": "The energy to part the interface into two relaxed slabs, with the film still strained.", "shortest_distance_across_A": "The shortest distance between an atom of the substrate and one of the film.", "interface_dipole_eV": "How far joining raises the film's levels against the substrate's, from where a common vacuum level puts them."}, "search": ["the learned potential PET-MAD, with D3's dispersion, relaxed 32 placings of 2 pairs of endings, and has a work of separation of 0.72 J/m² for this one", "Zr₃GeO₈ ends, before relaxing and in one cell of its face, in O₂, Zr₂ at 1.0 Å, O₂ at 1.9 Å, O₂ at 2.6 Å", "NaN₃ ends, before relaxing and in one cell of its face, in N, NaN at 0.4 Å, N at 0.9 Å, N at 2.9 Å"], "other_endings": ["in the same DFT with Zr₃GeO₈ ending in O₂, ZrGe at 0.9 Å, O₂ at 1.9 Å, O₂ at 2.6 Å, which ranks 0.07 J/m² behind: valence offset +1.14 eV, conduction offset +0.66 eV, dipole −1.41 eV and work of separation 0.63 J/m², with a bare ionisation energy of 8.66 eV for Zr₃GeO₈ and Na–O nearest across (its joined cell's furthest atom, of N, moved 0.96 Å; less sure, for a slab that may have changed form)"], "bonding": "shortest distance across 2.25 Å (Na–O, the film's atom first); contacts within 1.17 times their covalent radii and 0.7 Å of both atoms' shortest: Na–O 5.3 per nm² at 2.25–2.30 Å, N–Zr 5.3 per nm² at 2.44–2.79 Å", "structure": {"cell_A": [[5.009, 5.009, 0.0], [-10.018, 5.009, 0.0], [0.0, 0.0, 53.76]], "symbols": "O O Zr Ge O O O O Zr Zr O O O O Zr Ge O O O O Zr Zr O O O O Zr Ge O O O O Zr Zr O O O O Zr Ge O O O O Zr Zr O O O O Zr Ge O O O O Zr Zr O O O O Zr Ge O O O O Zr Zr O O O O Zr Ge O O O O Zr Zr O O O O Zr Ge O O O O Zr Zr O O O O Zr Ge O O O O Zr Zr O O O O Zr Ge O O O O Zr Zr O O O O Zr Ge O O O O Zr Zr O O O O Zr Ge O O O O Zr Zr O O N Na N N N Na N N N Na N N N Na N N N Na N N N Na N N N Na N N N Na N N N Na N N N Na N N N Na N N N Na N N N Na N N N Na N N N Na N N N Na N N N Na N N N Na N N N Na N N N Na N N N Na N N N Na N N N Na N N N Na N N N Na N N N Na N N N Na N N N Na N N", "substrate_atoms": 144, "positions_from_the_learned_potential_A": [[-6.36, 3.67, 6.64], [-3.68, 6.35, 6.64], [-5.01, 5.01, 7.57], [-2.51, 7.51, 7.34], [-1.43, 6.43, 8.3], [-3.59, 8.59, 8.31], [-4.05, 5.97, 9.24], [-5.98, 4.04, 9.24], [-5.01, 7.52, 10.13], [-2.51, 5.01, 10.13], [-1.53, 6.54, 11.06], [-3.48, 8.49, 11.06], [-3.94, 6.08, 11.82], [-6.08, 3.94, 11.82], [-2.5, 7.51, 12.76], [-5.01, 5.01, 12.76], [-3.94, 8.95, 13.7], [-1.07, 6.08, 13.7], [-6.53, 3.49, 14.42], [-3.49, 6.53, 14.42], [-2.5, 5.01, 15.37], [-5.01, 7.51, 15.37], [-4.02, 9.03, 16.32], [-0.99, 5.99, 16.32], [-6.44, 3.57, 17.05], [-3.57, 6.44, 17.05], [-5.01, 5.01, 17.99], [-2.5, 7.51, 17.99], [-1.44, 6.44, 18.92], [-3.57, 8.58, 18.92], [-4.02, 5.99, 19.65], [-5.99, 4.02, 19.65], [-5.01, 7.51, 20.6], [-2.5, 5.01, 20.6], [-1.54, 6.54, 21.54], [-3.49, 8.5, 21.56], [-3.94, 6.1, 22.32], [-6.08, 3.92, 22.3], [-2.5, 7.5, 23.23], [-5.01, 5.0, 23.21], [-3.92, 8.96, 24.15], [-1.15, 6.01, 24.07], [-6.46, 3.47, 24.94], [-3.5, 6.56, 25.02], [-2.32, 5.13, 25.81], [-5.05, 7.55, 25.88], [-3.8, 8.92, 26.83], [-0.92, 6.2, 26.78], [3.66, 3.67, 6.64], [1.33, 1.34, 6.64], [5.0, 5.01, 7.57], [2.5, 2.51, 7.34], [-6.44, 6.43, 8.3], [1.42, 3.58, 8.31], [0.96, 0.97, 9.24], [4.04, 4.04, 9.24], [-0.0, 2.51, 10.13], [-7.52, 5.01, 10.13], [-6.54, 6.54, 11.06], [1.53, 3.48, 11.06], [1.07, 1.07, 11.82], [-6.08, 8.95, 11.82], [2.5, 2.5, 12.76], [0.0, 0.0, 12.76], [1.07, 3.94, 13.7], [-6.08, 6.08, 13.7], [3.49, 3.49, 14.42], [1.52, 1.52, 14.42], [-7.51, 5.01, 15.37], [-0.0, 2.5, 15.37], [0.99, 4.02, 16.32], [-5.99, 5.99, 16.32], [3.57, 3.57, 17.05], [1.44, 1.44, 17.05], [0.0, 0.0, 17.99], [2.5, 2.5, 17.99], [-6.44, 6.44, 18.92], [1.44, 3.57, 18.92], [0.99, 0.99, 19.65], [4.02, 4.02, 19.65], [-0.0, 2.5, 20.6], [-7.51, 5.01, 20.6], [-6.53, 6.52, 21.55], [1.54, 3.47, 21.52], [1.07, 1.08, 22.32], [-6.08, 8.94, 22.29], [2.5, 2.5, 23.21], [5.0, 5.0, 23.22], [1.16, 3.99, 24.04], [-6.12, 6.06, 24.12], [-6.5, 8.47, 24.87], [1.47, 1.55, 25.04], [-7.49, 4.99, 25.75], [-0.16, 2.36, 25.93], [0.81, 4.02, 26.66], [-6.07, 6.01, 26.76], [-1.35, 3.67, 6.64], [1.33, 6.35, 6.64], [-0.01, 5.01, 7.57], [-2.51, 2.51, 7.34], [-1.43, 1.42, 8.3], [-3.59, 3.58, 8.31], [0.96, 5.97, 9.24], [-0.97, 4.04, 9.24], [-5.01, 2.51, 10.13], [2.5, 5.01, 10.13], [-1.53, 1.53, 11.06], [-3.48, 3.48, 11.06], [1.07, 6.08, 11.82], [-1.07, 3.94, 11.82], [-2.5, 2.5, 12.76], [-0.0, 5.01, 12.76], [-3.94, 3.94, 13.7], [-1.07, 1.07, 13.7], [-1.52, 3.49, 14.42], [1.52, 6.53, 14.42], [2.5, 5.01, 15.37], [0.0, 7.51, 15.37], [-4.02, 4.02, 16.32], [-0.99, 0.99, 16.32], [-1.44, 3.57, 17.05], [1.44, 6.44, 17.05], [-0.0, 5.01, 17.99], [-2.5, 2.5, 17.99], [-1.44, 1.44, 18.92], [-3.57, 3.57, 18.92], [0.99, 5.99, 19.65], [-0.99, 4.02, 19.65], [0.0, 7.51, 20.6], [2.5, 5.01, 20.6], [-1.52, 1.51, 21.58], [-3.49, 3.5, 21.57], [1.05, 6.11, 22.26], [-1.05, 3.91, 22.27], [-2.5, 2.51, 23.23], [0.0, 5.01, 23.18], [-3.92, 3.97, 24.16], [-1.07, 1.04, 24.18], [-1.46, 3.49, 24.89], [1.46, 6.52, 24.87], [2.36, 4.89, 25.77], [-4.84, 2.67, 25.88], [-3.5, 3.8, 26.84], [-1.61, 1.27, 26.82], [1.73, 1.87, 47.12], [-5.94, 7.04, 46.62], [0.98, 2.62, 46.66], [0.2, 3.39, 46.19], [-6.4, 7.52, 44.28], [-6.5, 5.08, 43.78], [2.88, 3.2, 43.7], [2.14, 3.9, 43.12], [-6.98, 5.79, 41.52], [1.53, 4.12, 40.77], [-7.86, 6.01, 40.77], [-8.73, 6.24, 40.03], [1.32, 5.0, 38.55], [1.07, 2.08, 37.8], [-5.82, 6.48, 37.81], [-6.69, 6.7, 37.07], [0.86, 2.96, 35.59], [-6.91, 7.55, 34.84], [-0.02, 3.18, 34.85], [-7.16, 4.66, 34.11], [2.5, 2.83, 32.48], [-7.61, 5.39, 31.88], [1.77, 3.48, 31.83], [1.03, 4.11, 31.18], [-8.02, 5.92, 29.6], [0.31, 4.67, 28.77], [1.19, 1.5, 28.99], [0.39, 2.09, 28.38], [-4.53, 3.13, 47.12], [-2.19, 3.29, 46.62], [-5.29, 3.88, 46.66], [-6.06, 4.64, 46.19], [-2.64, 3.76, 44.28], [2.26, 6.33, 43.78], [-3.38, 4.45, 43.7], [-4.12, 5.15, 43.12], [-3.22, 2.03, 41.52], [-4.73, 5.37, 40.77], [-4.1, 2.26, 40.77], [0.03, 7.49, 40.03], [-4.94, 6.25, 38.55], [-5.2, 3.33, 37.8], [-2.06, 2.72, 37.81], [-2.94, 2.95, 37.07], [-5.4, 4.21, 35.59], [-3.15, 3.8, 34.84], [-6.28, 4.44, 34.85], [1.61, 5.92, 34.11], [-3.78, 4.01, 32.51], [1.15, 6.56, 31.84], [-4.48, 4.74, 31.92], [-5.19, 5.46, 31.33], [0.64, 6.97, 29.55], [-5.68, 5.78, 28.96], [-5.13, 2.71, 29.06], [-5.86, 3.45, 28.53], [4.24, 4.38, 47.12], [-8.45, 4.54, 46.62], [3.48, 5.13, 46.66], [2.71, 5.89, 46.19], [-8.9, 5.01, 44.28], [-4.0, 7.58, 43.78], [0.38, 0.7, 43.7], [-0.36, 1.39, 43.12], [-4.48, 8.29, 41.52], [-0.97, 1.61, 40.77], [-5.35, 8.52, 40.77], [-6.23, 8.74, 40.03], [-1.18, 2.49, 38.55], [3.57, 4.58, 37.8], [-3.31, 8.98, 37.81], [-4.19, 9.21, 37.07], [3.36, 5.46, 35.59], [-9.42, 5.05, 34.84], [2.49, 5.69, 34.85], [-4.65, 7.17, 34.11], [0.0, 0.34, 32.49], [-5.12, 7.91, 31.88], [-0.74, 1.0, 31.86], [-1.47, 1.66, 31.24], [-5.66, 8.7, 29.7], [-2.08, 2.29, 28.81], [-6.1, 8.7, 28.62], [3.51, 3.61, 27.52], [-2.02, 5.63, 47.12], [0.32, 5.79, 46.62], [-2.78, 6.38, 46.66], [-3.55, 7.14, 46.19], [-0.14, 6.27, 44.28], [-0.24, 3.83, 43.78], [-0.87, 6.96, 43.7], [-1.62, 7.65, 43.12], [-0.72, 4.53, 41.52], [-2.23, 7.88, 40.77], [-1.59, 4.76, 40.77], [-2.47, 4.99, 40.03], [-7.44, 3.75, 38.55], [-2.69, 5.84, 37.8], [0.45, 5.23, 37.81], [-0.43, 5.45, 37.07], [-2.9, 6.71, 35.59], [-0.65, 6.3, 34.84], [-3.77, 6.94, 34.85], [-0.89, 3.41, 34.11], [-1.26, 6.53, 32.5], [-1.37, 4.09, 31.83], [-1.99, 7.25, 31.93], [-2.71, 7.96, 31.35], [-1.99, 4.65, 29.57], [-3.19, 8.52, 28.99], [-2.7, 5.43, 29.05], [-3.38, 6.2, 28.5]], "relaxed_positions_A": [[-6.36, 3.67, 6.64], [-3.68, 6.35, 6.64], [-5.01, 5.01, 7.57], [-2.51, 7.51, 7.34], [-1.43, 6.43, 8.3], [-3.59, 8.59, 8.31], [-4.05, 5.97, 9.24], [-5.98, 4.04, 9.24], [-5.01, 7.52, 10.13], [-2.51, 5.01, 10.13], [-1.53, 6.54, 11.06], [-3.48, 8.49, 11.06], [-3.94, 6.08, 11.82], [-6.08, 3.94, 11.82], [-2.5, 7.51, 12.76], [-5.01, 5.01, 12.76], [-3.94, 8.95, 13.7], [-1.07, 6.08, 13.7], [-6.53, 3.49, 14.42], [-3.49, 6.53, 14.42], [-2.5, 5.01, 15.37], [-5.01, 7.51, 15.37], [-4.02, 9.03, 16.32], [-0.99, 5.99, 16.32], [-6.44, 3.57, 17.05], [-3.57, 6.44, 17.05], [-5.01, 5.01, 17.99], [-2.5, 7.51, 17.99], [-1.44, 6.44, 18.92], [-3.57, 8.58, 18.92], [-4.02, 5.99, 19.65], [-5.99, 4.02, 19.65], [-5.01, 7.51, 20.6], [-2.5, 5.01, 20.6], [-1.54, 6.55, 21.53], [-3.49, 8.51, 21.56], [-3.95, 6.1, 22.32], [-6.08, 3.92, 22.3], [-2.5, 7.51, 23.24], [-5.01, 5.01, 23.22], [-3.92, 8.97, 24.15], [-1.16, 6.01, 24.06], [-6.46, 3.48, 24.95], [-3.49, 6.57, 25.02], [-2.31, 5.13, 25.81], [-5.03, 7.58, 25.88], [-3.8, 8.95, 26.83], [-0.88, 6.16, 26.75], [3.66, 3.67, 6.64], [1.33, 1.34, 6.64], [5.0, 5.01, 7.57], [2.5, 2.51, 7.34], [-6.44, 6.43, 8.3], [1.42, 3.58, 8.31], [0.96, 0.97, 9.24], [4.04, 4.04, 9.24], [-0.0, 2.51, 10.13], [-7.52, 5.01, 10.13], [-6.54, 6.54, 11.06], [1.53, 3.48, 11.06], [1.07, 1.07, 11.82], [-6.08, 8.95, 11.82], [2.5, 2.5, 12.76], [0.0, 0.0, 12.76], [1.07, 3.94, 13.7], [-6.08, 6.08, 13.7], [3.49, 3.49, 14.42], [1.52, 1.52, 14.42], [-7.51, 5.01, 15.37], [0.0, 2.5, 15.37], [0.99, 4.02, 16.32], [-5.99, 5.99, 16.32], [3.57, 3.57, 17.05], [1.44, 1.44, 17.05], [0.0, 0.0, 17.99], [2.5, 2.5, 17.99], [-6.44, 6.44, 18.92], [1.44, 3.57, 18.92], [0.99, 0.99, 19.65], [4.02, 4.02, 19.65], [0.0, 2.5, 20.6], [-7.51, 5.01, 20.6], [-6.53, 6.52, 21.54], [1.54, 3.47, 21.51], [1.07, 1.08, 22.32], [-6.08, 8.94, 22.28], [2.5, 2.51, 23.21], [5.0, 5.0, 23.22], [1.16, 3.99, 24.03], [-6.12, 6.06, 24.12], [-6.5, 8.48, 24.87], [1.48, 1.55, 25.03], [-7.47, 5.02, 25.76], [-0.17, 2.35, 25.92], [0.79, 4.01, 26.65], [-6.06, 6.05, 26.76], [-1.35, 3.67, 6.64], [1.33, 6.35, 6.64], [-0.01, 5.01, 7.57], [-2.51, 2.51, 7.34], [-1.43, 1.42, 8.3], [-3.59, 3.58, 8.31], [0.96, 5.97, 9.24], [-0.97, 4.04, 9.24], [-5.01, 2.51, 10.13], [2.5, 5.01, 10.13], [-1.53, 1.53, 11.06], [-3.48, 3.48, 11.06], [1.07, 6.08, 11.82], [-1.07, 3.94, 11.82], [-2.5, 2.5, 12.76], [0.0, 5.01, 12.76], [-3.94, 3.94, 13.7], [-1.07, 1.07, 13.7], [-1.52, 3.49, 14.42], [1.52, 6.53, 14.42], [2.5, 5.01, 15.37], [0.0, 7.51, 15.37], [-4.02, 4.02, 16.32], [-0.99, 0.99, 16.32], [-1.44, 3.57, 17.05], [1.44, 6.44, 17.05], [0.0, 5.01, 17.99], [-2.5, 2.5, 17.99], [-1.44, 1.44, 18.92], [-3.57, 3.57, 18.92], [0.99, 5.99, 19.65], [-0.99, 4.02, 19.65], [0.0, 7.51, 20.6], [2.5, 5.01, 20.6], [-1.52, 1.51, 21.57], [-3.49, 3.51, 21.57], [1.04, 6.11, 22.25], [-1.05, 3.91, 22.25], [-2.51, 2.51, 23.23], [-0.0, 5.01, 23.18], [-3.92, 3.98, 24.17], [-1.07, 1.04, 24.18], [-1.45, 3.5, 24.87], [1.44, 6.52, 24.86], [2.35, 4.89, 25.77], [-4.84, 2.68, 25.89], [-3.44, 3.78, 26.82], [-1.64, 1.29, 26.8], [1.71, 1.86, 47.1], [-5.97, 7.03, 46.59], [0.95, 2.61, 46.63], [0.18, 3.38, 46.17], [-6.42, 7.51, 44.26], [-6.53, 5.07, 43.75], [2.86, 3.19, 43.67], [2.12, 3.88, 43.09], [-7.0, 5.78, 41.49], [1.51, 4.11, 40.74], [-7.88, 6.0, 40.75], [-8.76, 6.23, 40.0], [1.3, 4.99, 38.53], [1.04, 2.07, 37.78], [-5.84, 6.47, 37.78], [-6.72, 6.69, 37.04], [0.83, 2.95, 35.56], [-6.94, 7.54, 34.81], [-0.04, 3.17, 34.82], [-7.18, 4.65, 34.08], [2.48, 2.84, 32.45], [-7.6, 5.39, 31.88], [1.76, 3.48, 31.78], [1.05, 4.12, 31.11], [-7.98, 5.92, 29.58], [0.3, 4.69, 28.75], [1.22, 1.48, 28.96], [0.4, 2.03, 28.34], [-4.55, 3.11, 47.1], [-2.21, 3.27, 46.59], [-5.31, 3.87, 46.63], [-6.08, 4.63, 46.17], [-2.66, 3.75, 44.26], [2.24, 6.32, 43.75], [-3.4, 4.44, 43.67], [-4.15, 5.14, 43.09], [-3.25, 2.02, 41.49], [-4.76, 5.36, 40.74], [-4.12, 2.24, 40.75], [0.01, 7.48, 40.0], [-4.96, 6.24, 38.53], [-5.22, 3.32, 37.78], [-2.08, 2.71, 37.78], [-2.96, 2.93, 37.04], [-5.43, 4.2, 35.56], [-3.18, 3.78, 34.81], [-6.3, 4.42, 34.82], [1.59, 5.9, 34.08], [-3.78, 3.99, 32.49], [1.14, 6.56, 31.83], [-4.48, 4.72, 31.89], [-5.18, 5.45, 31.29], [0.59, 7.02, 29.53], [-5.65, 5.8, 28.96], [-5.14, 2.75, 28.97], [-5.84, 3.47, 28.37], [4.22, 4.37, 47.1], [-8.47, 4.53, 46.59], [3.46, 5.12, 46.63], [2.69, 5.88, 46.17], [-8.92, 5.0, 44.26], [-4.02, 7.57, 43.75], [0.35, 0.69, 43.67], [-0.39, 1.38, 43.09], [-4.5, 8.28, 41.49], [-1.0, 1.6, 40.74], [-5.38, 8.51, 40.75], [-6.25, 8.73, 40.0], [-1.21, 2.48, 38.53], [3.55, 4.57, 37.78], [-3.33, 8.97, 37.78], [-4.21, 9.2, 37.04], [3.34, 5.45, 35.56], [-9.44, 5.04, 34.81], [2.46, 5.68, 34.82], [-4.68, 7.16, 34.08], [-0.01, 0.34, 32.46], [-5.11, 7.9, 31.88], [-0.75, 1.0, 31.82], [-1.48, 1.66, 31.18], [-5.61, 8.61, 29.68], [-2.09, 2.28, 28.82], [-6.09, 8.66, 28.62], [3.47, 3.64, 27.54], [-2.05, 5.62, 47.1], [0.29, 5.78, 46.59], [-2.8, 6.37, 46.63], [-3.58, 7.13, 46.17], [-0.16, 6.25, 44.26], [-0.27, 3.82, 43.75], [-0.9, 6.95, 43.67], [-1.64, 7.64, 43.09], [-0.74, 4.52, 41.49], [-2.25, 7.86, 40.74], [-1.62, 4.75, 40.75], [-2.5, 4.98, 40.0], [-7.47, 3.73, 38.53], [-2.71, 5.82, 37.78], [0.42, 5.21, 37.78], [-0.45, 5.44, 37.04], [-2.92, 6.7, 35.56], [-0.67, 6.29, 34.81], [-3.8, 6.93, 34.82], [-0.92, 3.4, 34.08], [-1.28, 6.51, 32.49], [-1.37, 4.08, 31.82], [-1.98, 7.23, 31.89], [-2.68, 7.96, 31.3], [-2.01, 4.66, 29.55], [-3.17, 8.52, 28.99], [-2.69, 5.44, 28.99], [-3.35, 6.21, 28.41]], "largest_force_eV_per_A": 0.041}, "notes_on_the_results": {"warnings": ["In the slab of NaN₃, the elements' potentials have shifted from the bulk's by amounts that differ by 0.50 eV, and their mean places its edges.", "In the joined cell, through much of the slab of NaN₃, some distances between neighbours have changed by about 0.5 Å beyond any strain, so it may no longer have the structure that is named."]}, "run_times": ["structure search with the learned potential PET-MAD and D3 (256 atoms): 1,462 s on 16 vCPUs (AMD EPYC).", "r²SCAN+rVV10 potentials and edges of a bulk crystal in our DFT code, 2 runs (4 to 12 atoms): 3 to 9 s each on 16 vCPUs (AMD EPYC, Intel Xeon).", "HSE06 band edges of a bulk crystal in our DFT code, 2 runs (4 to 12 atoms): 7 to 13 s each on 16 vCPUs (AMD EPYC).", "r²SCAN+rVV10 relaxation of a slab in our DFT code, 5 runs (112 to 256 atoms): 74 to 1,952 s each on 16 vCPUs (Intel Xeon).", "r²SCAN+rVV10 single point of a slab in our DFT code, 5 runs (112 to 256 atoms): 60 to 302 s each on 16 vCPUs (Intel Xeon)."]}